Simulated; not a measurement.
{"formula": "CaLa2O4", "space_group": "Pnma", "property": "dielectric response", "method": {"name": "r²SCAN perturbation theory, at 0 K", "program": "dft", "known_error": "In our tests against measurements, in r²SCAN, electronic permittivities of main-group and closed-shell compounds were typically 4% too high (65 crystals)."}, "notes": ["The indices and the reflectance, at normal incidence, hold well below the gap and above the vibrations, and the polarisability is by Clausius and Mossotti's relation. A single permittivity is a mean over directions, and the single index and the reflectance follow from the mean electronic permittivity. The principal indices are listed lowest first, and the birefringence is their spread.", "Tensors have x along a and y in the plane of a and b, and a Born tensor is that of the atom at its site's listed position, with a row for each direction of the field. An element's sites are numbered in the structure's order.", "The listed frequencies are harmonic, at Γ and transverse, with each degenerate set given once, and a negative one is imaginary. Stability away from Γ wasn't calculated.", "The remaining notes are on the crystal's structure and ground state.", "The gap in r²SCAN is typically 20 to 30% too narrow, by our tests."], "caution": "The crystal's structure or ground state is in some doubt; see the notes after the results.", "structure": {"cell": {"a": 10.267, "b": 3.614, "c": 11.965}, "sites": [["Ca", "4c", 0.2514, 0.25, 0.1394], ["La", "4c", 0.0643, 0.25, 0.8767], ["La", "4c", 0.1046, 0.25, 0.3914], ["O", "4c", 0.0587, 0.25, 0.5937], ["O", "4c", 0.2668, 0.25, 0.7946], ["O", "4c", 0.3358, 0.25, 0.504], ["O", "4c", 0.5389, 0.25, 0.302]], "relaxed_in": "r²SCAN", "starting_structure": "a guess, made by putting other elements into a known structure and scaling its cell"}, "values": {"static_permittivity": null, "electronic_permittivity": 4.25, "ionic_permittivity": null, "refractive_index": 2.06, "principal_refractive_indices": [2.024, 2.065, 2.092], "birefringence": 0.068, "reflectance_below_the_gap": 0.12, "electronic_polarisability_Å3_per_formula_unit": 13.8, "static_permittivity_tensor": null, "electronic_permittivity_tensor": [[4.26, 0, 0], [0, 4.38, 0], [0, 0, 4.1]], "born_charges_e": [{"site": "Ca", "mean": 2.5, "tensor": [[2.58, 0, -0.12], [0, 2.43, 0], [-0.13, 0, 2.47]]}, {"site": "La1", "mean": 4.06, "tensor": [[4.22, 0, 0.03], [0, 4.55, 0], [0.23, 0, 3.41]]}, {"site": "La2", "mean": 3.96, "tensor": [[3.79, 0, -0.22], [0, 4.02, 0], [-0.22, 0, 4.07]]}, {"site": "O1", "mean": -2.56, "tensor": [[-2.49, 0, 0.27], [0, -2.73, 0], [0.27, 0, -2.45]]}, {"site": "O2", "mean": -2.63, "tensor": [[-3.07, 0, 0.09], [0, -2.64, 0], [-0.01, 0, -2.18]]}, {"site": "O3", "mean": -2.55, "tensor": [[-2.63, 0, -0.13], [0, -2.56, 0], [-0.04, 0, -2.45]]}, {"site": "O4", "mean": -2.78, "tensor": [[-2.4, 0, 0.67], [0, -3.08, 0], [0.62, 0, -2.87]]}], "infrared_active_frequencies_cm-1": [-48, 58, 70, 83, 89, 95, 120, 128, 160, 184, 185, 190, 195, 200, 213, 230, 234, 239, 255, 256, 260, 288, 325, 366, 395, 415, 431, 449, 474, 501, 539, 556], "permittivity_that_each_adds": null, "other_optical_frequencies_cm-1": [-51, -40, -36, 52, 67, 75, 79, 86, 95, 103, 104, 105, 106, 113, 121, 125, 162, 164, 177, 185, 194, 199, 202, 204, 212, 216, 217, 222, 233, 238, 258, 263, 264, 266, 268, 292, 328, 333, 357, 359, 374, 412, 413, 413, 415, 461, 531, 563, 565], "highest_polar_longitudinal_frequency_cm-1": 572}, "ground_state": {"method": "r²SCAN", "program": "dft", "energy_above_hull_meV_per_atom": 131, "magnetic_order": "none"}, "notes_on_the_results": {"notes": ["The static permittivity is too unsure to count as a result. A vibration at Γ is imaginary, at 51i cm⁻¹, so in r²SCAN the crystal would distort, unless zero-point motion or heat holds it. The ions' response holds only at a minimum. Moving the atoms along the vibration at 51i cm⁻¹ would lower the space group to P2_1/c. From the electrons and the real vibrations alone, the static permittivity would be 24.9 along a, 26.0 along b and 39.5 along c, with a mean of 30.1.", "The lowest optical vibration's kinetic energy is 91% Ca, and the highest one's 93% O.", "The structure's symmetry forbids piezoelectricity.", "The remaining notes are on the crystal's structure and ground state.", "The crystal's relaxation moved far from the starting structure."]}, "run_times": {"this_property": ["r²SCAN DFPT Γ-point phonons, permittivity and Born charges with their ground state (28 atoms, 24 k-points, further k-points of its own for the field's response): 1.8 min on 16 vCPUs (AMD EPYC)."]}}